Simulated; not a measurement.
{"material": "amorphous Si₆₇Y₂₆Ti₇ oxide", "family": "silicate, aluminate and oxynitride glasses", "design": {"Al": 0, "Mg": 0, "Sr": 0, "La": 0, "Y": 26, "Sc": 0, "Ta": 0, "Ti": 7, "nitrogen": 0}, "nominal_atomic_percent": {"Si": 23.34, "Y": 9.06, "Ti": 2.44, "O": 65.16}, "method": "One small cell of this glass, which a learned potential quenched from the melt. r²SCAN in the DFT code relaxed the atoms without spin, in a cell whose volume the potential had set, and HSE06 was run on the result. A gap lies between a cell's highest filled and lowest empty levels at Γ, so tail and defect states count. The formation energy is from the elements' crystals and O₂ and N₂ molecules, with no correction. The quench is many orders of magnitude faster than any real melt's, and the glass has no hydrogen or pores, so a deposited film may be denser or lighter. This composition may crystallise or unmix when it is really melted.", "check_against_measurements": "None of these values has been checked against measurements.", "atoms_in_the_cell": {"O": 54, "Si": 19, "Ti": 2, "Y": 8}, "shows_crystalline_order": false, "formation_energy_ev_per_atom": -3.164, "r2scan_gap_ev": 3.801, "hse06_gap_ev": 5.185, "relaxation": {"converged": true, "steps": 7, "energy_change_ev": -0.146, "largest_force_left_ev_per_angstrom": 0.062}, "structure_from_the_learned_potential": {"cubic_cell_side_angstrom": 10.613, "positions_angstrom": {"O": [[7.178, 0.602, 2.235], [0.525, 5.382, 6.716], [1.972, 9.469, 0.178], [10.323, 7.99, 6.624], [0.583, 7.264, 9.096], [2.7, 3.634, 2.692], [0.722, 1.814, 3.015], [8.824, 8.263, 8.777], [5.888, 10.54, 5.349], [9.092, 5.532, 8.371], [1.957, 5.481, 0.624], [3.267, 7.396, 8.194], [6.992, 5.487, 0.708], [4.656, 8.185, 6.062], [5.729, 5.155, 3.108], [0.142, 9.919, 8.477], [8.481, 8.241, 4.019], [6.069, 4.615, 7.014], [0.95, 9.84, 2.683], [3.574, 7.778, 2.426], [9.218, 0.028, 3.614], [2.716, 1.241, 1.333], [4.586, 9.895, 1.078], [6.498, 6.775, 9.23], [10.377, 6.518, 4.486], [7.877, 5.885, 5.281], [7.2, 8.747, 6.629], [5.547, 4.241, 9.563], [5.124, 10.106, 7.785], [5.207, 1.978, 1.231], [6.084, 8.712, 2.874], [9.935, 3.156, 7.332], [0.529, 0.267, 5.171], [4.453, 6.217, 0.301], [7.625, 2.977, 8.402], [3.954, 0.851, 9.751], [3.517, 1.299, 5.408], [2.525, 9.525, 6.762], [8.093, 8.864, 0.908], [7.286, 3.323, 2.398], [0.816, 4.31, 9.109], [1.802, 1.505, 7.745], [7.89, 2.579, 5.726], [2.138, 7.182, 5.722], [5.54, 1.994, 3.83], [1.11, 2.93, 0.612], [9.938, 4.965, 0.601], [8.36, 5.818, 2.78], [0.022, 7.939, 1.073], [4.079, 10.278, 3.507], [8.674, 0.725, 7.432], [10.341, 0.039, 0.464], [6.599, 0.525, 9.664], [5.24, 2.167, 7.93]], "Si": [[8.77, 6.644, 4.141], [5.308, 0.758, 8.766], [1.844, 2.474, 2.028], [0.622, 9.411, 1.131], [4.537, 9.051, 2.498], [4.182, 0.802, 0.767], [5.785, 5.732, 10.188], [3.152, 8.021, 6.74], [0.198, 0.371, 3.549], [7.083, 4.962, 2.223], [10.354, 4.615, 7.931], [0.764, 4.492, 0.129], [6.103, 3.523, 8.227], [5.715, 9.36, 6.477], [6.36, 1.954, 2.368], [10.406, 8.372, 8.288], [0.589, 6.738, 5.873], [4.717, 0.72, 4.531], [8.537, 2.335, 7.184]], "Ti": [[7.747, 9.445, 2.547], [2.054, 0.584, 6.306]], "Y": [[8.951, 9.926, 5.736], [9.06, 6.809, 0.023], [8.543, 10.305, 9.72], [1.464, 0.79, 9.728], [3.599, 5.59, 2.233], [6.548, 4.02, 4.999], [2.514, 7.38, 10.178], [7.501, 6.65, 7.393]]}}, "structure_relaxed_by_dft": {"cubic_cell_side_angstrom": 10.613, "positions_angstrom": {"O": [[7.173, 0.59, 2.193], [0.504, 5.387, 6.72], [1.925, 9.452, 0.129], [10.292, 7.977, 6.626], [0.636, 7.26, 9.044], [2.726, 3.596, 2.678], [0.721, 1.803, 3.004], [8.843, 8.252, 8.803], [5.926, 10.545, 5.334], [9.11, 5.532, 8.424], [1.963, 5.495, 0.655], [3.33, 7.401, 8.17], [7.0, 5.47, 0.71], [4.651, 8.213, 6.03], [5.709, 5.146, 3.096], [0.117, 9.924, 8.424], [8.487, 8.226, 4.003], [6.079, 4.619, 7.034], [0.868, 9.829, 2.641], [3.57, 7.789, 2.459], [9.19, 0.05, 3.67], [2.697, 1.208, 1.331], [4.576, 9.884, 1.078], [6.497, 6.763, 9.247], [10.379, 6.511, 4.475], [7.89, 5.897, 5.31], [7.202, 8.763, 6.631], [5.526, 4.244, 9.569], [5.105, 10.121, 7.756], [5.187, 1.963, 1.25], [6.081, 8.704, 2.877], [9.949, 3.151, 7.412], [0.544, 0.252, 5.152], [4.467, 6.216, 0.339], [7.616, 2.996, 8.438], [3.939, 0.85, 9.745], [3.579, 1.332, 5.431], [2.516, 9.529, 6.767], [8.079, 8.872, 0.946], [7.287, 3.309, 2.371], [0.858, 4.361, 9.121], [1.816, 1.482, 7.687], [7.91, 2.635, 5.777], [2.122, 7.191, 5.728], [5.587, 2.007, 3.839], [1.11, 2.933, 0.611], [9.959, 4.956, 0.597], [8.341, 5.788, 2.802], [10.61, 7.928, 1.008], [4.089, 10.297, 3.506], [8.662, 0.753, 7.459], [10.313, 0.044, 0.406], [6.568, 0.55, 9.666], [5.235, 2.176, 7.918]], "Si": [[8.767, 6.633, 4.147], [5.292, 0.769, 8.753], [1.845, 2.46, 2.018], [0.575, 9.406, 1.083], [4.538, 9.056, 2.503], [4.166, 0.791, 0.765], [5.783, 5.722, 10.206], [3.156, 8.03, 6.73], [0.173, 0.368, 3.539], [7.062, 4.945, 2.227], [10.375, 4.629, 7.958], [0.787, 4.498, 0.137], [6.095, 3.523, 8.245], [5.722, 9.372, 6.457], [6.371, 1.943, 2.358], [10.412, 8.36, 8.288], [0.569, 6.736, 5.869], [4.757, 0.734, 4.528], [8.54, 2.362, 7.235]], "Ti": [[7.734, 9.441, 2.563], [2.091, 0.585, 6.256]], "Y": [[9.022, 9.931, 5.776], [9.052, 6.765, 0.027], [8.51, 10.291, 9.709], [1.447, 0.752, 9.675], [3.562, 5.59, 2.25], [6.57, 4.031, 5.04], [2.528, 7.376, 10.144], [7.532, 6.656, 7.419]]}}, "run_times": ["a learned potential's quench at 7 K/ps in LAMMPS, 4 melts to a run, 4 runs (399 atoms): 3,159 to 3,366 s each on 4 vCPUs (AMD EPYC).", "a learned potential's quench of 6 small cells in LAMMPS (83 atoms): 234 s on 4 vCPUs (AMD EPYC).", "r²SCAN relaxation, 6 runs (78 to 83 atoms): 34 to 71 s each on 16 vCPUs (AMD EPYC, Intel Xeon).", "r²SCAN single point, 6 runs (78 to 83 atoms): 8 to 26 s each on 16 vCPUs (Intel Xeon).", "HSE06 single point, 6 runs (78 to 83 atoms): 13 to 39 s each on 16 vCPUs (AMD EPYC, Intel Xeon)."]}